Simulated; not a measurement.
{"title": "Bi dissolved in V₂AlC", "series": ["Bi in conducting carbides, on a metal's site", "Bi in conducting carbides, on a non-metal's site", "Guests in V₂AlC, on the Al site", "Guests in V₂AlC, on the C site", "Guests in V₂AlC, on the V site"], "method": "Plane-wave PAW DFT in our DFT code, in a neutral periodic cell of the ideal crystal, of fixed size, at 0 K, with no zero-point energy or spin–orbit coupling. The learned potential PET-OMat-S 1.0 proposed starting structures, and gives none of the values. r²SCAN relaxed them with quicker settings: a 2×2×2 k-mesh, a smearing of 0.2 eV, coarser grids, larger cores for a host's late metals, and plane waves that fade out around 390 eV. r²SCAN's energies are single points at those structures, on a 6×6×5 mesh (interpolated from a coarser one) with that cutoff at 390 eV and a search for lower electronic and magnetic states, and are extrapolated from a smearing of 0.1 eV to none. PBEsol, RPBE and optB86b-vdW gave single points on the coarse mesh, with spin only where r²SCAN has moments and with those structures stretched to each one's own lattice, and take r²SCAN's correction for the mesh.", "definitions": "A solution energy is that of putting one guest atom in the crystal, and is positive where that costs energy. The guest comes from rhombohedral Bi. A removed host atom joins its own pure element (body-centred cubic V; face-centred cubic Al; diamond), so energies for different sites aren't for one equilibrium. A relaxation volume is by how much the defect would swell the crystal at a fixed shape (which the bulk modulus also assumes), from the cell's pressure. The strain energy is roughly what that swelling would take off the solution energy, and hasn't been taken off.", "known_errors": "These solution energies haven't been checked against measurements. In tests, a final mesh 1.6 times as dense moved 9 solution energies by 0.03 eV on average (0.9% of their size, and 0.06 eV at most). Cells of twice the size moved 15 solution energies by 0.05 eV on average (1.4% of their size, and 0.19 eV at most). VASP in our DFT code's place moved 9 solution energies by 0.01 eV on average (0.3% of their size, and 0.03 eV at most).", "doubts": ["Some of these results are doubtful; see the notes after them."], "host": {"name": "V₂AlC", "structure": "layered MAX phase", "space_group": "P6_3/mmc (194)", "r²SCAN lattice constants, Å": [2.886, 2.886, 13.119], "r²SCAN bulk modulus, GPa": 185, "supercell": "128 sites, at least 11.54 Å from their images", "formation energy, eV per atom": {"r²SCAN": -0.62, "PBEsol": -0.58, "RPBE": -0.56, "optB86b-vdW": -0.57}}, "sites": {"on the V site": {"solution energy, eV": {"against pure V": {"r²SCAN": 6.56, "PBEsol": 6.32, "RPBE": 6.23, "optB86b-vdW": 6.22}}, "agreement": "r²SCAN, PBEsol, RPBE and optB86b-vdW put it from 6.22 to 6.56 eV, a spread of 5% of r²SCAN's value.", "in r²SCAN": {"guest's nearest atoms' distances, Å": {"Al": [2.64, 2.64, 2.64], "C": [2.65, 2.65, 2.66], "V": [2.98, 2.98, 2.98, 2.98, 2.98, 2.98]}, "guest's moment, μB": 0.0, "relaxation volume, Å³": 15.1, "those distances in the perfect crystal, Å": {"C": [2.01, 2.01, 2.01]}, "guest's distance from the site, Å": 0.79, "largest move of a host atom, Å": 0.5, "strain energy of the fixed cell, eV": 0.09, "atoms around the guest (x y z from it, Å)": "Al -1.85 -1.07 1.55; Al 1.85 -1.07 1.55; Al 0.00 2.13 1.55; C -1.48 0.86 -2.02; C 0.00 -1.72 -2.02; C 1.49 0.86 -2.03; V -2.86 0.02 -0.83; V -1.41 -2.49 -0.83; V -1.45 2.47 -0.83; V 1.41 -2.49 -0.83; V 1.45 2.46 -0.83; V 2.86 0.02 -0.83; V 0.00 0.00 3.45; V -1.43 -0.83 -3.07; V 0.00 1.65 -3.07; V 1.43 -0.83 -3.07"}}, "on the Al site": {"solution energy, eV": {"against pure Al": {"r²SCAN": 2.0, "PBEsol": 1.62, "RPBE": 1.88, "optB86b-vdW": 1.72}}, "agreement": "r²SCAN, PBEsol, RPBE and optB86b-vdW put it from 1.62 to 2.00 eV, a spread of 19% of r²SCAN's value.", "in r²SCAN": {"guest's nearest atoms' distances, Å": {"V": [2.76, 2.76, 2.76, 2.76, 2.76, 2.76], "Al": [3.01, 3.01, 3.01, 3.01, 3.01, 3.01]}, "guest's moment, μB": 0.0, "relaxation volume, Å³": 8.7, "those distances in the perfect crystal, Å": {"V": [2.72, 2.72, 2.72, 2.72, 2.72, 2.72], "Al": [2.89, 2.89, 2.89, 2.89, 2.89, 2.89]}, "guest's distance from the site, Å": 0.0, "largest move of a host atom, Å": 0.12, "strain energy of the fixed cell, eV": 0.03, "atoms around the guest (x y z from it, Å)": "V 0.00 -1.70 2.18; V -1.47 0.85 2.18; V 0.00 -1.70 -2.18; V -1.47 0.85 -2.18; V 1.47 0.85 -2.18; V 1.47 0.85 2.18; Al -1.51 -2.60 0.00; Al -3.01 0.00 0.00; Al -1.50 2.61 0.00; Al 1.51 -2.60 0.00; Al 3.01 -0.01 0.00; Al 1.50 2.61 0.00"}}, "on the C site": {"solution energy, eV": {"against pure C": {"r²SCAN": 10.7, "PBEsol": 10.23, "RPBE": 10.05, "optB86b-vdW": 10.08}}, "agreement": "r²SCAN, PBEsol, RPBE and optB86b-vdW put it from 10.05 to 10.70 eV, a spread of 6% of r²SCAN's value.", "in r²SCAN": {"guest's nearest atoms' distances, Å": {"V": [2.4, 2.4, 2.41, 2.6, 2.6, 2.6], "C": [3.03, 3.03, 3.04, 3.04, 3.04, 3.04], "Al": [3.11, 3.12, 3.12]}, "guest's moment, μB": 0.0, "relaxation volume, Å³": 31.2, "those distances in the perfect crystal, Å": {"V": [2.01, 2.01, 2.01, 2.01, 2.01, 2.01]}, "guest's distance from the site, Å": 0.72, "largest move of a host atom, Å": 0.69, "strain energy of the fixed cell, eV": 0.37, "atoms around the guest (x y z from it, Å)": "V 2.01 -1.18 0.58; V -0.01 2.33 0.58; V -2.02 -1.17 0.58; V 1.52 0.88 -1.91; V -0.01 -1.77 -1.91; V -1.53 0.88 -1.91; C 1.47 2.54 -0.76; C 2.93 0.01 -0.76; C 1.46 -2.56 -0.76; C -1.49 2.54 -0.76; C -1.46 -2.55 -0.76; C -2.94 0.01 -0.76; Al 1.50 0.87 2.58; Al -1.51 0.87 2.59; Al 0.00 -1.74 2.59; V 2.89 1.67 0.37; V -2.90 1.67 0.37; V 0.00 -3.35 0.37"}}}, "notes_on_the_results": {"doubts": ["In r²SCAN the guest and a vacancy on the Al sites still attract by 0.22 eV when 5.0 Å apart. If that comes from the cell's size, that site's solution, binding and activation energies are off by up to as much."]}, "run_times": ["r²SCAN relaxation of the perfect supercell, in our DFT code (128 atoms): 65 s on 16 vCPUs (AMD EPYC).", "r²SCAN single points at the full cutoff, on the fine mesh with a search for lower electronic states, and on the coarse mesh, in our DFT code (128 atoms): 1,558 s on 16 vCPUs (AMD EPYC).", "single points in PBEsol, RPBE, optB86b-vdW, in our DFT code (128 atoms): 207 s on 8 vCPUs (AMD EPYC).", "relaxations of a reference crystal or molecule in each functional, in our DFT code, 10 runs (1 to 8 atoms): 4 to 51 s each on 8 vCPUs (AMD EPYC, Intel Xeon, Intel Xeon 6975P-C).", "a search for single sites' forms with the learned potential PET-OMat-S 1.0, which only proposes structures, 3 runs (128 atoms): 66 to 93 s each on 4 vCPUs (AMD EPYC).", "r²SCAN relaxations of one site, in our DFT code, 3 runs (128 atoms): 108 to 138 s each on 8 vCPUs (AMD EPYC 9755).", "r²SCAN single points at the full cutoff, on the fine mesh with a search for lower electronic states, and on the coarse mesh, in our DFT code, 3 runs (128 atoms): 46 to 58 s each on one H100.", "single points in PBEsol, RPBE, optB86b-vdW, in our DFT code, 3 runs (128 atoms): 11 s each on one H100."]}